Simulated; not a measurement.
{"property": "segregation of a dopant, solute or vacancy to a planar fault", "host": "CdSe", "host_structure": "wurtzite", "fault": "I2 stacking fault on (0 0 0 1)", "guest": "Al on a site of Cd, at a charge of +1", "series": ["Guests on sites of Cd at the I2 stacking fault on (0 0 0 1) in wurtzite CdSe"], "definition": "A segregation energy is that of the cell with the guest at a site, less that with it at the reference, 13.7 Å from the fault's middle. A negative one means that the fault binds the guest. The cell has a uniform background of opposite charge, and no free carriers. The record is for this charge alone, which needn't be the stable one. The fault is polar: in r²SCAN an electron's potential energy steps by −0.051 eV across it, as the height rises towards the cation face. So a positive guest lies 0.051 eV higher anywhere above the fault, until free carriers screen the step. Its energies are shifted to count from the crystal on the other side, with the repeated cell's own field taken out. Every method takes r²SCAN's step, so they agree more than they otherwise would. ", "method": "r²SCAN in VASP 6.6.1, with plane waves and PAW, in a fixed periodic cell of 192 sites, in which the faults lie 28 Å apart and the guest 15.1 Å from its images. The learned potential PET-MAD, which knows no charge, relaxed 20 starts, with the guest or its neighbours pushed off each site. r²SCAN relaxed every atom, from each ideal site, shaken and without symmetry. It took the PAW files Se, Cd and Al, and our own optimiser moved the atoms. Any Bader charges are critic2's, on VASP's grid, and any moments are within the PAW spheres. The plane waves had a cutoff of 350 eV, with Gaussian smearing of 0.01 eV, and energies are taken to zero width. The k-mesh was 2×2×1, shifted off Γ. Each final structure was run with and without spin, unless it had closed shells and a gap of over 0.4 eV, and the lower state kept. HSE06 and PBEsol repeated the main sites as single points on r²SCAN's structures, at 350 and 350 eV. The structures were scaled by 0.992 for PBEsol, which brings the pure host to that functional's own volume. HSE06 began from r²SCAN's spin, at the one k-point (¼, ¼, ¼) and with a coarser grid for the orbitals, and its energies add r²SCAN's change from those to its own mesh and grid. There is no spin–orbit coupling, and no vibration or temperature. Neighbours are listed out to 3.24 Å, or to 1.22 times the nearest one's distance if that is more. The clean fault's and the perfect crystal's values are from smaller cells, with their own meshes and cutoffs. VASP's warning BRMIX is harmless where it comes from starting a charged cell with neutral atoms' densities.", "known_errors": "No segregation energy has been checked against a measurement. Wider or longer cells moved ten guests' energies by 0.003 eV (3%) on average, and at most by 0.019. A search with about three times the starts, and harder shakes, changed one of 32 cases drawn at random by over 0.01 eV: an interstitial H, by 0.08. None of those guests had a lone pair. Any checks and tests that are quoted were made in another program, our DFT code, on like cells. On 33 cases in semiconductors, the two programs' segregation energies differed on average by 0.005 eV (2%) in r²SCAN and 0.004 (2%) in HSE06, and at most by 0.04 of 1.5 eV.", "segregation_energy_on_the_site_nearest_the_fault's_middle_eV": {"r2SCAN": 0.023, "HSE06": 0.024, "PBEsol": 0.023}, "agreement": "The methods agree on the sign. They span 0.001, or 4% of their mean size.", "lowest_site_near_the_fault": {"height_ang": -3.11, "segregation_energy_eV": {"r2SCAN": -0.004, "HSE06": -0.005, "PBEsol": -0.004}}, "sites": [{"height_ang": 0.44, "segregation_energy_eV": {"r2SCAN": 0.023, "HSE06": 0.024, "PBEsol": 0.023}, "r2SCAN": {"without_the_guest": {"stacking": "cubic", "neighbours_ang": "4 Se at 2.660"}, "neighbours_ang": "1 Se at 2.427, 3 Se at 2.432", "move_off_the_site_ang": 0.01, "bader_charge_e": 2.2, "gap_on_a_mesh_that_misses_the_band_edges_eV": 1.63}}, {"height_ang": -3.11, "segregation_energy_eV": {"r2SCAN": -0.004, "HSE06": -0.005, "PBEsol": -0.004}, "r2SCAN": {"without_the_guest": {"stacking": "cubic", "neighbours_ang": "3 Se at 2.658, 1 Se at 2.663"}, "neighbours_ang": "4 Se at 2.431", "move_off_the_site_ang": 0.0, "bader_charge_e": 2.2, "gap_on_a_mesh_that_misses_the_band_edges_eV": 1.65}}, {"height_ang": 3.98, "segregation_energy_eV": {"r2SCAN": 0.051}, "r2SCAN": {"without_the_guest": {"stacking": "hexagonal", "neighbours_ang": "4 Se at 2.662"}, "neighbours_ang": "4 Se at 2.432", "move_off_the_site_ang": 0.01, "bader_charge_e": 2.2, "gap_on_a_mesh_that_misses_the_band_edges_eV": 1.62}}, {"height_ang": 11.07, "segregation_energy_eV": {"r2SCAN": 0.052}, "r2SCAN": {"without_the_guest": {"stacking": "hexagonal", "neighbours_ang": "4 Se at 2.661"}, "neighbours_ang": "4 Se at 2.433", "move_off_the_site_ang": 0.0, "bader_charge_e": 2.2, "gap_on_a_mesh_that_misses_the_band_edges_eV": 1.66}}, {"height_ang": -13.74, "role": "the reference", "stands_at_eV": 0.0, "r2SCAN": {"without_the_guest": {"stacking": "hexagonal", "neighbours_ang": "4 Se at 2.661"}, "neighbours_ang": "4 Se at 2.431", "move_off_the_site_ang": 0.0, "bader_charge_e": 2.2, "gap_on_a_mesh_that_misses_the_band_edges_eV": 1.69}}], "clean_fault_r2SCAN": {"energy_mJ_per_m2": 1.7, "expansion_along_the_normal_ang": 0.0, "volume_for_each_site_ang3": 29.0}, "perfect_crystal_r2SCAN": {"space_group": "P6_3mc (186)", "unstrained_cell_to_which_the_indices_refer": {"a_ang": 4.347, "b_ang": 4.347, "c_ang": 7.089, "alpha": 90.0, "beta": 90.0, "gamma": 120.0}, "bulk_modulus_at_fixed_shape_and_sites_GPa": 52, "unstrained_gap_on_its_own_denser_mesh_eV": 1.08}, "structures_r2SCAN": {"about": "The atoms are those nearest the guest, in Å from it, with z along the fault's normal.", "cell_ang": [[13.04, -7.529, 0.0], [0.0, 15.057, 0.0], [-2.173, -1.255, 28.355]], "at_a_height_of_0.44_ang": ["Al 0.000 0.000 0.000", "Se 0.002 -0.005 2.427", "Se -1.985 -1.148 -0.810", "Se 0.001 2.293 -0.811", "Se 1.986 -1.148 -0.810", "Cd -2.183 1.257 3.495", "Cd 2.186 1.257 3.496", "Cd 0.002 -2.528 3.496", "Cd -2.127 -1.228 -3.550", "Cd 2.129 -1.229 -3.549", "Cd 0.001 2.458 -3.550", "Cd -2.190 3.724 0.008", "Cd 2.191 3.724 0.009", "Cd -4.320 0.033 0.009", "Cd 4.322 0.033 0.009", "Cd -2.131 -3.761 0.009", "Cd 2.132 -3.761 0.008"], "at_the_reference": ["Al 0.000 0.000 0.000", "Se 1.985 1.148 -0.807", "Se -0.001 -2.293 -0.807", "Se -1.986 1.146 -0.808", "Se 0.001 0.000 2.432", "Cd -2.181 1.260 3.504", "Cd 2.183 1.260 3.504", "Cd 0.001 -2.520 3.504", "Cd 0.000 -2.469 -3.544", "Cd 2.138 1.236 -3.545", "Cd 4.321 -0.038 0.013", "Cd 2.193 -3.723 0.014", "Cd -2.139 1.236 -3.545", "Cd -2.129 3.760 0.014", "Cd 2.126 3.763 0.013", "Cd -4.322 -0.039 0.013", "Cd -2.196 -3.723 0.013", "Se 0.000 0.001 -4.471"]}, "run_times": ["r²SCAN relaxation of the perfect crystal, in VASP (4 atoms): 225 s on 16 vCPUs (AMD EPYC).", "r²SCAN relaxation of a fault, with single points of it and of the perfect crystal, in VASP, 2 runs (16 to 28 atoms): 248 to 739 s each on 32 vCPUs (AMD EPYC).", "a search of a guest's sites and forms on the learned potential PET-MAD (192 atoms): 129 s on 16 vCPUs (AMD EPYC).", "r²SCAN runs of the wide cell without a guest, in VASP, 2 runs (192 atoms): 1,785 to 6,526 s each on 32 vCPUs (AMD EPYC, Intel Xeon).", "r²SCAN relaxation and single point of a guest at one site, in VASP, 5 runs (192 atoms): 6,271 to 10,378 s each on 32 vCPUs (AMD EPYC).", "HSE06 single points on r²SCAN's structures, in VASP, 3 runs (192 atoms): 7,964 to 9,842 s each on 32 vCPUs (AMD EPYC).", "PBEsol search for the perfect crystal's volume, in VASP (4 atoms): 29 s on 16 vCPUs (Intel Xeon).", "PBEsol single points on r²SCAN's structures, in VASP, 3 runs (192 atoms): 737 to 991 s each on 32 vCPUs (AMD EPYC, Intel Xeon)."]}